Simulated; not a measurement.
{"series": "Thermal ALD from Ru(EtCp)(dmpd) and O2 and then H2", "what_changes": "the film or its face", "about": "These values are gathered from the members' own records, and the series may have further members that aren't given here. A pair of members is compared in the methods that have both. The methods disagree on it if two put it in opposite orders, each by more than any stated margin, and it's otherwise too close to tell if one is within that margin. Signs are counted likewise. A percentage is null where the mean size is within the margin. Agreement between methods doesn't show that they're right.", "quantities": [{"quantity": "the lowest temperature at which the film grows, limited or not, in K", "methods_and_checks": ["Our own mean-field simulations of thermal ALD on one face of the film, every 25 °C from 50 to 650 °C, with rate constants from plane-wave DFT: rev-vdW-DF2's structures and vibrations, and each functional's single points. Doses are 10 Pa of the precursor for 2 s and 100 Pa of each co-reactant for 10 s. optB88-vdW is close kin to rev-vdW-DF2, and RPBE has no dispersion, which can give a molecule a false barrier to landing. The model has only the film's own surface and buries free carbon only where a quantity says so, so it can miss the decomposition that ends a real window. It assumes that by-products never return, so that an uphill cycle can run, that a dose of Si or B limits itself, and that just one layer of a compound film can react in a cycle, and mixes freely. It also assumes that H and a co-reactant's own species don't crowd the precursor's, though in DFT's layers they do. Many windows rest on that, so a note gives rev-vdW-DF2's value with shared crowding where it differs. Each cycle has its own list of steps, whose choice can change a carbon-bearing precursor's growth hundreds of times, and decide whether there is any. A full layer can jam, since a step's products need their whole size in it, which can give a false lack of growth. Growth can be very sensitive to those sizes: making one residue 7% smaller cut one cycle's a hundredfold, and giving fragments that differ only in H their own sizes, in place of one, moved some onsets by over 200 K, in several functionals alike. Growth counts as the film's where it's near its composition, the precursor doesn't go on depositing with its residues, and no one foreign solid stays favoured, with over one atom a nm² of its foreign elements on the face, through all the doses (in unlimited growth, the precursor's) of the last cycle, or of most of the last ones where they swing. One usually is after some dose, so a real film may be impure. Growth doesn't count as self-limited where a longer dose of the precursor, or of a co-reactant with Al or Zn, was found to raise the deposit steeply, to several layers. All four functionals put every checked deposition from a halide, a carbonyl or RuO4 too far uphill, by about half of its enthalpy's mean size, so a lack of growth, or etching, may be false even where they agree. This model missed our pass mark against published processes (70% of each outcome right, and temperatures within 50 K, better than guessing their median and 75% in order). So did an earlier version, whose cases guided its changes. It ran at its own doses, on flat faces, and is fitted to no case, but wasn't built blind to any. Growth counted, self-limited or not, at any temperature that the paper tried, unless one foreign solid stayed favoured. The figures are rev-vdW-DF2's. Its new cases are too few for a pass. Of 6 processes that grew the metal, it grew it in 3, but all of those are just old cases with one more dose. In 6 that grew an oxide or a nitride, it grew no metal, but nothing else either. For 7 precursors, its temperatures of decomposition were a mean 219 K from the published ones (42% of the absolute temperature; +162 K with its sign), or 120 K (23%; +40 K) if their carbon can become graphite, against 85 K for guessing their median. Many of the published ones are only upper bounds, and one is disputed. On the old cases, which are no test of the changes, it grew the metal in 19 of the 24 that did (RPBE in 4, and rev-vdW-DF2 in 2 if every adsorbate crowds every other), and wrongly in 3 of the 11 that didn't. It was off by 78 K (16%; +58 K) in 18 lowest reported temperatures of growth, against 47 K for guessing, and by 267 K (50%; +255 K) in 8 of decomposition, or 126 K (24%; +37 K) with graphite, against 86 K. Temperatures outside 50 to 650 °C count as those ends, and without graphite 9 of the 15 precursors didn't decompose below 650 °C. Most of the processes that grew the metal burn the ligands of Ru, Rh or Ir, and none confirms the model's growth from a chloride, or of a silicide or an aluminide. The model also missed our pass mark on published processes for Co, Cu, Ni, Pt, W and four nitrides, with no silicide or aluminide among them. They were listed beforehand, but the model was then changed after runs on closely related cycles, and a few weren't calculated. In rev-vdW-DF2 it grew the metal in 13 of 15 that did (7 if every adsorbate crowds every other, and 4 in RPBE), though two of those were only a Cu precursor's own decomposition. The count stayed at 13 until more of nitrogen's steps were added, which made it 14, but that came after these results had been seen, so the gain is no test. It grew the metal in just 2 of 12 more that had been set aside as poorer tests. It grew a conducting nitride in 2 of 10 that did, and only from 450 °C. Of 28 that gave an oxide, another nitride or nothing, it wrongly grew the conductor in 11 (4 with that crowding), and nothing in 14. With O₂ or O₃ as the only co-reactant, all 12 processes of Co, Cu, Ni and W really gave oxides, but it gave the metal in 7. It was off by a mean 122 K (23% of the absolute temperature; +89 K with its sign) in 11 lowest reported temperatures of growth, most of all on the nitrides, against 79 K for guessing their median. In 11 temperatures of decomposition, many only bounds and none on Cu or Ni, it was off by 264 K (51%; +264 K), or 135 K (26%; +84 K) with graphite, against 66 K. Those figures count as 650 °C the 2 that didn't grow below that, and the 7 that didn't decompose (1 with graphite)."], "members": [{"member": "Ru(0001)", "note": "None up to 923 K in RPBE. With shared crowding, none. At 300 °C rev-vdW-DF2 favours solid C after Ru(EtCp)(dmpd), by 0.68 eV an atom; and RuO2 after O2, by 0.68 eV an atom. The model keeps such atoms on top, for another dose to remove, so a real film may be less pure, or that solid. The precursor's carbon has no sink in the model's main runs, so any that stays shuts the face, and limits the growth by assumption. A lack of deposition by the precursor alone, or a window's upper end, is therefore no sign that it's stable. In the other limit, if its carbon can also become graphite with no barrier, which may be too easy, the precursor alone first goes on depositing at 250 °C in rev-vdW-DF2. Only bare C atoms and chains become graphite, so any other fragments can jam the face, and delay that by over 100 K. RuO2 leaves as fast as its vapour pressure in the model allows at 500 °C in RPBE. That rate is an upper bound, and the pressure can be several powers of ten off, so any etching, onset or end of growth there is unsure. Up to 400 °C the film is etched as RuO4 in only some functionals (350 to 400 °C in RPBE), so that may be their error.", "rev-vdW-DF2": 473.0, "r²SCAN+rVV10": 498.0, "optB88-vdW": 498.0}, {"member": "Ru(10-11)", "note": "None up to 923 K in RPBE. With shared crowding, 598 K. At 300 °C rev-vdW-DF2 favours solid C after Ru(EtCp)(dmpd), by 0.42 eV an atom; and RuO2 after O2, by 0.68 eV an atom. The model keeps such atoms on top, for another dose to remove, so a real film may be less pure, or that solid. The precursor's carbon has no sink in the model's main runs, so any that stays shuts the face, and limits the growth by assumption. A lack of deposition by the precursor alone, or a window's upper end, is therefore no sign that it's stable. In the other limit, if its carbon can also become graphite with no barrier, which may be too easy, the precursor alone first goes on depositing at 300 °C in rev-vdW-DF2. Only bare C atoms and chains become graphite, so any other fragments can jam the face, and delay that by over 100 K. RuO3 leaves as fast as its vapour pressure in the model allows at 625 to 650 °C in r²SCAN+rVV10. That rate is an upper bound, and the pressure can be several powers of ten off, so any etching, onset or end of growth there is unsure. Up to 400 °C the film is etched as RuO4 in only some functionals (325 to 400 °C in RPBE), so that may be their error. Near or below the simulated amounts of O*, DFT's layers rebuild the face or react, so their saturation is unsure, and a real face may go on reacting.", "rev-vdW-DF2": 448.0, "r²SCAN+rVV10": 473.0, "optB88-vdW": 473.0}, {"member": "Ru(10-15)", "note": "With shared crowding, 548 K. At 275 °C rev-vdW-DF2 favours solid C after Ru(EtCp)(dmpd), by 1.05 eV an atom; and RuO2 after O2, by 0.70 eV an atom. The model keeps such atoms on top, for another dose to remove, so a real film may be less pure, or that solid. In the model all sites are alike, and each fragment and top has the best place that was found, so on this face every site can act as the step's edge, and the terraces have no paths of their own. As the precursor lands, a ligand already lets go of much of its hold on the metal, so its binding includes that, and its first barriers aren't those of the whole molecule. Whether a search finds such a form is partly chance, and can make similar precursors' binding differ by over 2 eV. The precursor's carbon has no sink in the model's main runs, so any that stays shuts the face, and limits the growth by assumption. A lack of deposition by the precursor alone, or a window's upper end, is therefore no sign that it's stable. In the other limit, if its carbon can also become graphite with no barrier, which may be too easy, the precursor alone first goes on depositing at 275 °C in rev-vdW-DF2. Only bare C atoms and chains become graphite, so any other fragments can jam the face, and delay that by over 100 K. RuO2 or RuO3 leaves as fast as its vapour pressure in the model allows at 550 to 650 °C in rev-vdW-DF2; 600 to 650 °C in r²SCAN+rVV10; 525 to 650 °C in optB88-vdW; 400 to 575 °C in RPBE. That rate is an upper bound, and the pressure can be several powers of ten off, so any etching, onset or end of growth there is unsure. At 150 °C in optB88-vdW the cycles don't settle, but swing, and their mean is given. Such swings need the model's uniform layer, and may not be real. Up to 400 °C the film is etched as RuO4 in only some functionals (250 to 400 °C in RPBE), so that may be their error.", "rev-vdW-DF2": 423.0, "r²SCAN+rVV10": 448.0, "optB88-vdW": 448.0, "RPBE": 423.0}], "agreement": {"margin": 25.0, "all methods but RPBE": {"on_each_member's_sign": {"agree": 3, "disagree": 0}, "on_each_pair's_order": {"agree": 1, "disagree": 0, "too_close_to_tell": 2}}, "all methods": {"on_each_member's_sign": {"agree": 3, "disagree": 0}, "on_each_pair's_order": {"agree": 1, "disagree": 0, "too_close_to_tell": 2}}, "r²SCAN+rVV10 against rev-vdW-DF2": {"on_each_member's_sign": {"agree": 3, "disagree": 0}, "on_each_pair's_order": {"agree": 1, "disagree": 0, "too_close_to_tell": 2}, "mean_difference": 25.0, "mean_absolute_difference_as_percent_of_the_mean_size": 5.6, "mean_absolute_difference_in_changes_between_members_as_percent_of_their_mean_size": 0.0}, "optB88-vdW against rev-vdW-DF2": {"on_each_member's_sign": {"agree": 3, "disagree": 0}, "on_each_pair's_order": {"agree": 1, "disagree": 0, "too_close_to_tell": 2}, "mean_difference": 25.0, "mean_absolute_difference_as_percent_of_the_mean_size": 5.6, "mean_absolute_difference_in_changes_between_members_as_percent_of_their_mean_size": 0.0}}}, {"quantity": "the lowest temperature at which one dose of the precursor by itself leaves a C atom a nm² in broken ligands, in K", "methods_and_checks": ["Our own mean-field simulations of thermal ALD on one face of the film, every 25 °C from 50 to 650 °C, with rate constants from plane-wave DFT: rev-vdW-DF2's structures and vibrations, and each functional's single points. Doses are 10 Pa of the precursor for 2 s and 100 Pa of each co-reactant for 10 s. optB88-vdW is close kin to rev-vdW-DF2, and RPBE has no dispersion, which can give a molecule a false barrier to landing. The model has only the film's own surface and buries free carbon only where a quantity says so, so it can miss the decomposition that ends a real window. It assumes that by-products never return, so that an uphill cycle can run, that a dose of Si or B limits itself, and that just one layer of a compound film can react in a cycle, and mixes freely. It also assumes that H and a co-reactant's own species don't crowd the precursor's, though in DFT's layers they do. Many windows rest on that, so a note gives rev-vdW-DF2's value with shared crowding where it differs. Each cycle has its own list of steps, whose choice can change a carbon-bearing precursor's growth hundreds of times, and decide whether there is any. A full layer can jam, since a step's products need their whole size in it, which can give a false lack of growth. Growth can be very sensitive to those sizes: making one residue 7% smaller cut one cycle's a hundredfold, and giving fragments that differ only in H their own sizes, in place of one, moved some onsets by over 200 K, in several functionals alike. Growth counts as the film's where it's near its composition, the precursor doesn't go on depositing with its residues, and no one foreign solid stays favoured, with over one atom a nm² of its foreign elements on the face, through all the doses (in unlimited growth, the precursor's) of the last cycle, or of most of the last ones where they swing. One usually is after some dose, so a real film may be impure. Growth doesn't count as self-limited where a longer dose of the precursor, or of a co-reactant with Al or Zn, was found to raise the deposit steeply, to several layers. All four functionals put every checked deposition from a halide, a carbonyl or RuO4 too far uphill, by about half of its enthalpy's mean size, so a lack of growth, or etching, may be false even where they agree. This model missed our pass mark against published processes (70% of each outcome right, and temperatures within 50 K, better than guessing their median and 75% in order). So did an earlier version, whose cases guided its changes. It ran at its own doses, on flat faces, and is fitted to no case, but wasn't built blind to any. Growth counted, self-limited or not, at any temperature that the paper tried, unless one foreign solid stayed favoured. The figures are rev-vdW-DF2's. Its new cases are too few for a pass. Of 6 processes that grew the metal, it grew it in 3, but all of those are just old cases with one more dose. In 6 that grew an oxide or a nitride, it grew no metal, but nothing else either. For 7 precursors, its temperatures of decomposition were a mean 219 K from the published ones (42% of the absolute temperature; +162 K with its sign), or 120 K (23%; +40 K) if their carbon can become graphite, against 85 K for guessing their median. Many of the published ones are only upper bounds, and one is disputed. On the old cases, which are no test of the changes, it grew the metal in 19 of the 24 that did (RPBE in 4, and rev-vdW-DF2 in 2 if every adsorbate crowds every other), and wrongly in 3 of the 11 that didn't. It was off by 78 K (16%; +58 K) in 18 lowest reported temperatures of growth, against 47 K for guessing, and by 267 K (50%; +255 K) in 8 of decomposition, or 126 K (24%; +37 K) with graphite, against 86 K. Temperatures outside 50 to 650 °C count as those ends, and without graphite 9 of the 15 precursors didn't decompose below 650 °C. Most of the processes that grew the metal burn the ligands of Ru, Rh or Ir, and none confirms the model's growth from a chloride, or of a silicide or an aluminide. The model also missed our pass mark on published processes for Co, Cu, Ni, Pt, W and four nitrides, with no silicide or aluminide among them. They were listed beforehand, but the model was then changed after runs on closely related cycles, and a few weren't calculated. In rev-vdW-DF2 it grew the metal in 13 of 15 that did (7 if every adsorbate crowds every other, and 4 in RPBE), though two of those were only a Cu precursor's own decomposition. The count stayed at 13 until more of nitrogen's steps were added, which made it 14, but that came after these results had been seen, so the gain is no test. It grew the metal in just 2 of 12 more that had been set aside as poorer tests. It grew a conducting nitride in 2 of 10 that did, and only from 450 °C. Of 28 that gave an oxide, another nitride or nothing, it wrongly grew the conductor in 11 (4 with that crowding), and nothing in 14. With O₂ or O₃ as the only co-reactant, all 12 processes of Co, Cu, Ni and W really gave oxides, but it gave the metal in 7. It was off by a mean 122 K (23% of the absolute temperature; +89 K with its sign) in 11 lowest reported temperatures of growth, most of all on the nitrides, against 79 K for guessing their median. In 11 temperatures of decomposition, many only bounds and none on Cu or Ni, it was off by 264 K (51%; +264 K), or 135 K (26%; +84 K) with graphite, against 66 K. Those figures count as 650 °C the 2 that didn't grow below that, and the 7 that didn't decompose (1 with graphite)."], "members": [{"member": "Ru(0001)", "note": "None up to 923 K in RPBE. Perhaps lower in rev-vdW-DF2, r²SCAN+rVV10 and optB88-vdW. The precursor's carbon has no sink in the model's main runs, so any that stays shuts the face, and limits the growth by assumption. A lack of deposition by the precursor alone, or a window's upper end, is therefore no sign that it's stable. In the other limit, if its carbon can also become graphite with no barrier, which may be too easy, the precursor alone first goes on depositing at 250 °C in rev-vdW-DF2. Only bare C atoms and chains become graphite, so any other fragments can jam the face, and delay that by over 100 K.", "rev-vdW-DF2": 323.0, "r²SCAN+rVV10": 323.0, "optB88-vdW": 323.0}, {"member": "Ru(10-11)", "note": "None up to 923 K in RPBE. Perhaps lower in rev-vdW-DF2, r²SCAN+rVV10 and optB88-vdW. The precursor's carbon has no sink in the model's main runs, so any that stays shuts the face, and limits the growth by assumption. A lack of deposition by the precursor alone, or a window's upper end, is therefore no sign that it's stable. In the other limit, if its carbon can also become graphite with no barrier, which may be too easy, the precursor alone first goes on depositing at 300 °C in rev-vdW-DF2. Only bare C atoms and chains become graphite, so any other fragments can jam the face, and delay that by over 100 K.", "rev-vdW-DF2": 323.0, "r²SCAN+rVV10": 323.0, "optB88-vdW": 323.0}, {"member": "Ru(10-15)", "note": "Perhaps lower in rev-vdW-DF2, r²SCAN+rVV10, optB88-vdW and RPBE. In the model all sites are alike, and each fragment and top has the best place that was found, so on this face every site can act as the step's edge, and the terraces have no paths of their own. As the precursor lands, a ligand already lets go of much of its hold on the metal, so its binding includes that, and its first barriers aren't those of the whole molecule. Whether a search finds such a form is partly chance, and can make similar precursors' binding differ by over 2 eV. The precursor's carbon has no sink in the model's main runs, so any that stays shuts the face, and limits the growth by assumption. A lack of deposition by the precursor alone, or a window's upper end, is therefore no sign that it's stable. In the other limit, if its carbon can also become graphite with no barrier, which may be too easy, the precursor alone first goes on depositing at 275 °C in rev-vdW-DF2. Only bare C atoms and chains become graphite, so any other fragments can jam the face, and delay that by over 100 K.", "rev-vdW-DF2": 323.0, "r²SCAN+rVV10": 323.0, "optB88-vdW": 323.0, "RPBE": 323.0}], "agreement": {"margin": 25.0, "all methods but RPBE": {"on_each_member's_sign": {"agree": 3, "disagree": 0}, "on_each_pair's_order": {"agree": 0, "disagree": 0, "too_close_to_tell": 3}}, "all methods": {"on_each_member's_sign": {"agree": 3, "disagree": 0}, "on_each_pair's_order": {"agree": 0, "disagree": 0, "too_close_to_tell": 3}}, "r²SCAN+rVV10 against rev-vdW-DF2": {"on_each_member's_sign": {"agree": 3, "disagree": 0}, "on_each_pair's_order": {"agree": 0, "disagree": 0, "too_close_to_tell": 3}, "mean_difference": 0.0, "mean_absolute_difference_as_percent_of_the_mean_size": 0.0, "mean_absolute_difference_in_changes_between_members_as_percent_of_their_mean_size": null}, "optB88-vdW against rev-vdW-DF2": {"on_each_member's_sign": {"agree": 3, "disagree": 0}, "on_each_pair's_order": {"agree": 0, "disagree": 0, "too_close_to_tell": 3}, "mean_difference": 0.0, "mean_absolute_difference_as_percent_of_the_mean_size": 0.0, "mean_absolute_difference_in_changes_between_members_as_percent_of_their_mean_size": null}}}, {"quantity": "the lowest temperature at which the precursor by itself goes on depositing if its carbon can also become graphite with no barrier, in K", "methods_and_checks": ["Our own mean-field simulations of thermal ALD on one face of the film, every 25 °C from 50 to 650 °C, with rate constants from plane-wave DFT: rev-vdW-DF2's structures and vibrations, and each functional's single points. Doses are 10 Pa of the precursor for 2 s and 100 Pa of each co-reactant for 10 s. optB88-vdW is close kin to rev-vdW-DF2, and RPBE has no dispersion, which can give a molecule a false barrier to landing. The model has only the film's own surface and buries free carbon only where a quantity says so, so it can miss the decomposition that ends a real window. It assumes that by-products never return, so that an uphill cycle can run, that a dose of Si or B limits itself, and that just one layer of a compound film can react in a cycle, and mixes freely. It also assumes that H and a co-reactant's own species don't crowd the precursor's, though in DFT's layers they do. Many windows rest on that, so a note gives rev-vdW-DF2's value with shared crowding where it differs. Each cycle has its own list of steps, whose choice can change a carbon-bearing precursor's growth hundreds of times, and decide whether there is any. A full layer can jam, since a step's products need their whole size in it, which can give a false lack of growth. Growth can be very sensitive to those sizes: making one residue 7% smaller cut one cycle's a hundredfold, and giving fragments that differ only in H their own sizes, in place of one, moved some onsets by over 200 K, in several functionals alike. Growth counts as the film's where it's near its composition, the precursor doesn't go on depositing with its residues, and no one foreign solid stays favoured, with over one atom a nm² of its foreign elements on the face, through all the doses (in unlimited growth, the precursor's) of the last cycle, or of most of the last ones where they swing. One usually is after some dose, so a real film may be impure. Growth doesn't count as self-limited where a longer dose of the precursor, or of a co-reactant with Al or Zn, was found to raise the deposit steeply, to several layers. All four functionals put every checked deposition from a halide, a carbonyl or RuO4 too far uphill, by about half of its enthalpy's mean size, so a lack of growth, or etching, may be false even where they agree. This model missed our pass mark against published processes (70% of each outcome right, and temperatures within 50 K, better than guessing their median and 75% in order). So did an earlier version, whose cases guided its changes. It ran at its own doses, on flat faces, and is fitted to no case, but wasn't built blind to any. Growth counted, self-limited or not, at any temperature that the paper tried, unless one foreign solid stayed favoured. The figures are rev-vdW-DF2's. Its new cases are too few for a pass. Of 6 processes that grew the metal, it grew it in 3, but all of those are just old cases with one more dose. In 6 that grew an oxide or a nitride, it grew no metal, but nothing else either. For 7 precursors, its temperatures of decomposition were a mean 219 K from the published ones (42% of the absolute temperature; +162 K with its sign), or 120 K (23%; +40 K) if their carbon can become graphite, against 85 K for guessing their median. Many of the published ones are only upper bounds, and one is disputed. On the old cases, which are no test of the changes, it grew the metal in 19 of the 24 that did (RPBE in 4, and rev-vdW-DF2 in 2 if every adsorbate crowds every other), and wrongly in 3 of the 11 that didn't. It was off by 78 K (16%; +58 K) in 18 lowest reported temperatures of growth, against 47 K for guessing, and by 267 K (50%; +255 K) in 8 of decomposition, or 126 K (24%; +37 K) with graphite, against 86 K. Temperatures outside 50 to 650 °C count as those ends, and without graphite 9 of the 15 precursors didn't decompose below 650 °C. Most of the processes that grew the metal burn the ligands of Ru, Rh or Ir, and none confirms the model's growth from a chloride, or of a silicide or an aluminide. The model also missed our pass mark on published processes for Co, Cu, Ni, Pt, W and four nitrides, with no silicide or aluminide among them. They were listed beforehand, but the model was then changed after runs on closely related cycles, and a few weren't calculated. In rev-vdW-DF2 it grew the metal in 13 of 15 that did (7 if every adsorbate crowds every other, and 4 in RPBE), though two of those were only a Cu precursor's own decomposition. The count stayed at 13 until more of nitrogen's steps were added, which made it 14, but that came after these results had been seen, so the gain is no test. It grew the metal in just 2 of 12 more that had been set aside as poorer tests. It grew a conducting nitride in 2 of 10 that did, and only from 450 °C. Of 28 that gave an oxide, another nitride or nothing, it wrongly grew the conductor in 11 (4 with that crowding), and nothing in 14. With O₂ or O₃ as the only co-reactant, all 12 processes of Co, Cu, Ni and W really gave oxides, but it gave the metal in 7. It was off by a mean 122 K (23% of the absolute temperature; +89 K with its sign) in 11 lowest reported temperatures of growth, most of all on the nitrides, against 79 K for guessing their median. In 11 temperatures of decomposition, many only bounds and none on Cu or Ni, it was off by 264 K (51%; +264 K), or 135 K (26%; +84 K) with graphite, against 66 K. Those figures count as 650 °C the 2 that didn't grow below that, and the 7 that didn't decompose (1 with graphite)."], "members": [{"member": "Ru(0001)", "note": "No temperature can be given in RPBE. The precursor's carbon has no sink in the model's main runs, so any that stays shuts the face, and limits the growth by assumption. A lack of deposition by the precursor alone, or a window's upper end, is therefore no sign that it's stable. In the other limit, if its carbon can also become graphite with no barrier, which may be too easy, the precursor alone first goes on depositing at 250 °C in rev-vdW-DF2. Only bare C atoms and chains become graphite, so any other fragments can jam the face, and delay that by over 100 K.", "rev-vdW-DF2": 523.0, "r²SCAN+rVV10": 548.0, "optB88-vdW": 523.0}, {"member": "Ru(10-11)", "note": "No temperature can be given in RPBE. The precursor's carbon has no sink in the model's main runs, so any that stays shuts the face, and limits the growth by assumption. A lack of deposition by the precursor alone, or a window's upper end, is therefore no sign that it's stable. In the other limit, if its carbon can also become graphite with no barrier, which may be too easy, the precursor alone first goes on depositing at 300 °C in rev-vdW-DF2. Only bare C atoms and chains become graphite, so any other fragments can jam the face, and delay that by over 100 K.", "rev-vdW-DF2": 573.0, "r²SCAN+rVV10": 623.0, "optB88-vdW": 573.0}, {"member": "Ru(10-15)", "note": "In the model all sites are alike, and each fragment and top has the best place that was found, so on this face every site can act as the step's edge, and the terraces have no paths of their own. As the precursor lands, a ligand already lets go of much of its hold on the metal, so its binding includes that, and its first barriers aren't those of the whole molecule. Whether a search finds such a form is partly chance, and can make similar precursors' binding differ by over 2 eV. The precursor's carbon has no sink in the model's main runs, so any that stays shuts the face, and limits the growth by assumption. A lack of deposition by the precursor alone, or a window's upper end, is therefore no sign that it's stable. In the other limit, if its carbon can also become graphite with no barrier, which may be too easy, the precursor alone first goes on depositing at 275 °C in rev-vdW-DF2. Only bare C atoms and chains become graphite, so any other fragments can jam the face, and delay that by over 100 K.", "rev-vdW-DF2": 548.0, "r²SCAN+rVV10": 598.0, "optB88-vdW": 573.0, "RPBE": 548.0}], "agreement": {"margin": 25.0, "all methods but RPBE": {"on_each_member's_sign": {"agree": 3, "disagree": 0}, "on_each_pair's_order": {"agree": 1, "disagree": 0, "too_close_to_tell": 2}}, "all methods": {"on_each_member's_sign": {"agree": 3, "disagree": 0}, "on_each_pair's_order": {"agree": 1, "disagree": 0, "too_close_to_tell": 2}}, "r²SCAN+rVV10 against rev-vdW-DF2": {"on_each_member's_sign": {"agree": 3, "disagree": 0}, "on_each_pair's_order": {"agree": 1, "disagree": 0, "too_close_to_tell": 2}, "mean_difference": 41.7, "mean_absolute_difference_as_percent_of_the_mean_size": 7.6, "mean_absolute_difference_in_changes_between_members_as_percent_of_their_mean_size": 50.0}, "optB88-vdW against rev-vdW-DF2": {"on_each_member's_sign": {"agree": 3, "disagree": 0}, "on_each_pair's_order": {"agree": 1, "disagree": 0, "too_close_to_tell": 2}, "mean_difference": 8.33, "mean_absolute_difference_as_percent_of_the_mean_size": 1.5, "mean_absolute_difference_in_changes_between_members_as_percent_of_their_mean_size": 50.0}}}, {"quantity": "the width of the film's window of self-limited growth up to 400 °C, in K (25 for each temperature in it)", "methods_and_checks": ["Our own mean-field simulations of thermal ALD on one face of the film, every 25 °C from 50 to 650 °C, with rate constants from plane-wave DFT: rev-vdW-DF2's structures and vibrations, and each functional's single points. Doses are 10 Pa of the precursor for 2 s and 100 Pa of each co-reactant for 10 s. optB88-vdW is close kin to rev-vdW-DF2, and RPBE has no dispersion, which can give a molecule a false barrier to landing. The model has only the film's own surface and buries free carbon only where a quantity says so, so it can miss the decomposition that ends a real window. It assumes that by-products never return, so that an uphill cycle can run, that a dose of Si or B limits itself, and that just one layer of a compound film can react in a cycle, and mixes freely. It also assumes that H and a co-reactant's own species don't crowd the precursor's, though in DFT's layers they do. Many windows rest on that, so a note gives rev-vdW-DF2's value with shared crowding where it differs. Each cycle has its own list of steps, whose choice can change a carbon-bearing precursor's growth hundreds of times, and decide whether there is any. A full layer can jam, since a step's products need their whole size in it, which can give a false lack of growth. Growth can be very sensitive to those sizes: making one residue 7% smaller cut one cycle's a hundredfold, and giving fragments that differ only in H their own sizes, in place of one, moved some onsets by over 200 K, in several functionals alike. Growth counts as the film's where it's near its composition, the precursor doesn't go on depositing with its residues, and no one foreign solid stays favoured, with over one atom a nm² of its foreign elements on the face, through all the doses (in unlimited growth, the precursor's) of the last cycle, or of most of the last ones where they swing. One usually is after some dose, so a real film may be impure. Growth doesn't count as self-limited where a longer dose of the precursor, or of a co-reactant with Al or Zn, was found to raise the deposit steeply, to several layers. All four functionals put every checked deposition from a halide, a carbonyl or RuO4 too far uphill, by about half of its enthalpy's mean size, so a lack of growth, or etching, may be false even where they agree. This model missed our pass mark against published processes (70% of each outcome right, and temperatures within 50 K, better than guessing their median and 75% in order). So did an earlier version, whose cases guided its changes. It ran at its own doses, on flat faces, and is fitted to no case, but wasn't built blind to any. Growth counted, self-limited or not, at any temperature that the paper tried, unless one foreign solid stayed favoured. The figures are rev-vdW-DF2's. Its new cases are too few for a pass. Of 6 processes that grew the metal, it grew it in 3, but all of those are just old cases with one more dose. In 6 that grew an oxide or a nitride, it grew no metal, but nothing else either. For 7 precursors, its temperatures of decomposition were a mean 219 K from the published ones (42% of the absolute temperature; +162 K with its sign), or 120 K (23%; +40 K) if their carbon can become graphite, against 85 K for guessing their median. Many of the published ones are only upper bounds, and one is disputed. On the old cases, which are no test of the changes, it grew the metal in 19 of the 24 that did (RPBE in 4, and rev-vdW-DF2 in 2 if every adsorbate crowds every other), and wrongly in 3 of the 11 that didn't. It was off by 78 K (16%; +58 K) in 18 lowest reported temperatures of growth, against 47 K for guessing, and by 267 K (50%; +255 K) in 8 of decomposition, or 126 K (24%; +37 K) with graphite, against 86 K. Temperatures outside 50 to 650 °C count as those ends, and without graphite 9 of the 15 precursors didn't decompose below 650 °C. Most of the processes that grew the metal burn the ligands of Ru, Rh or Ir, and none confirms the model's growth from a chloride, or of a silicide or an aluminide. The model also missed our pass mark on published processes for Co, Cu, Ni, Pt, W and four nitrides, with no silicide or aluminide among them. They were listed beforehand, but the model was then changed after runs on closely related cycles, and a few weren't calculated. In rev-vdW-DF2 it grew the metal in 13 of 15 that did (7 if every adsorbate crowds every other, and 4 in RPBE), though two of those were only a Cu precursor's own decomposition. The count stayed at 13 until more of nitrogen's steps were added, which made it 14, but that came after these results had been seen, so the gain is no test. It grew the metal in just 2 of 12 more that had been set aside as poorer tests. It grew a conducting nitride in 2 of 10 that did, and only from 450 °C. Of 28 that gave an oxide, another nitride or nothing, it wrongly grew the conductor in 11 (4 with that crowding), and nothing in 14. With O₂ or O₃ as the only co-reactant, all 12 processes of Co, Cu, Ni and W really gave oxides, but it gave the metal in 7. It was off by a mean 122 K (23% of the absolute temperature; +89 K with its sign) in 11 lowest reported temperatures of growth, most of all on the nitrides, against 79 K for guessing their median. In 11 temperatures of decomposition, many only bounds and none on Cu or Ni, it was off by 264 K (51%; +264 K), or 135 K (26%; +84 K) with graphite, against 66 K. Those figures count as 650 °C the 2 that didn't grow below that, and the 7 that didn't decompose (1 with graphite)."], "members": [{"member": "Ru(0001)", "note": "With shared crowding, 0 K. The precursor's own deposition leaves 50 K of rev-vdW-DF2's window if its carbon can also become graphite with no barrier. At 300 °C rev-vdW-DF2 favours solid C after Ru(EtCp)(dmpd), by 0.68 eV an atom; and RuO2 after O2, by 0.68 eV an atom. The model keeps such atoms on top, for another dose to remove, so a real film may be less pure, or that solid. The precursor's carbon has no sink in the model's main runs, so any that stays shuts the face, and limits the growth by assumption. A lack of deposition by the precursor alone, or a window's upper end, is therefore no sign that it's stable. In the other limit, if its carbon can also become graphite with no barrier, which may be too easy, the precursor alone first goes on depositing at 250 °C in rev-vdW-DF2. Only bare C atoms and chains become graphite, so any other fragments can jam the face, and delay that by over 100 K. RuO2 leaves as fast as its vapour pressure in the model allows at 500 °C in RPBE. That rate is an upper bound, and the pressure can be several powers of ten off, so any etching, onset or end of growth there is unsure. Up to 400 °C the film is etched as RuO4 in only some functionals (350 to 400 °C in RPBE), so that may be their error.", "rev-vdW-DF2": 225.0, "r²SCAN+rVV10": 200.0, "optB88-vdW": 200.0, "RPBE": 0.0}, {"member": "Ru(10-11)", "note": "With shared crowding, 100 K. The precursor's own deposition leaves 125 K of rev-vdW-DF2's window if its carbon can also become graphite with no barrier. At 300 °C rev-vdW-DF2 favours solid C after Ru(EtCp)(dmpd), by 0.42 eV an atom; and RuO2 after O2, by 0.68 eV an atom. The model keeps such atoms on top, for another dose to remove, so a real film may be less pure, or that solid. The precursor's carbon has no sink in the model's main runs, so any that stays shuts the face, and limits the growth by assumption. A lack of deposition by the precursor alone, or a window's upper end, is therefore no sign that it's stable. In the other limit, if its carbon can also become graphite with no barrier, which may be too easy, the precursor alone first goes on depositing at 300 °C in rev-vdW-DF2. Only bare C atoms and chains become graphite, so any other fragments can jam the face, and delay that by over 100 K. RuO3 leaves as fast as its vapour pressure in the model allows at 625 to 650 °C in r²SCAN+rVV10. That rate is an upper bound, and the pressure can be several powers of ten off, so any etching, onset or end of growth there is unsure. Up to 400 °C the film is etched as RuO4 in only some functionals (325 to 400 °C in RPBE), so that may be their error. Near or below the simulated amounts of O*, DFT's layers rebuild the face or react, so their saturation is unsure, and a real face may go on reacting.", "rev-vdW-DF2": 250.0, "r²SCAN+rVV10": 225.0, "optB88-vdW": 225.0, "RPBE": 0.0}, {"member": "Ru(10-15)", "note": "With shared crowding, 150 K. The precursor's own deposition leaves 150 K of rev-vdW-DF2's window if its carbon can also become graphite with no barrier. At 275 °C rev-vdW-DF2 favours solid C after Ru(EtCp)(dmpd), by 1.05 eV an atom; and RuO2 after O2, by 0.70 eV an atom. The model keeps such atoms on top, for another dose to remove, so a real film may be less pure, or that solid. In the model all sites are alike, and each fragment and top has the best place that was found, so on this face every site can act as the step's edge, and the terraces have no paths of their own. As the precursor lands, a ligand already lets go of much of its hold on the metal, so its binding includes that, and its first barriers aren't those of the whole molecule. Whether a search finds such a form is partly chance, and can make similar precursors' binding differ by over 2 eV. The precursor's carbon has no sink in the model's main runs, so any that stays shuts the face, and limits the growth by assumption. A lack of deposition by the precursor alone, or a window's upper end, is therefore no sign that it's stable. In the other limit, if its carbon can also become graphite with no barrier, which may be too easy, the precursor alone first goes on depositing at 275 °C in rev-vdW-DF2. Only bare C atoms and chains become graphite, so any other fragments can jam the face, and delay that by over 100 K. RuO2 or RuO3 leaves as fast as its vapour pressure in the model allows at 550 to 650 °C in rev-vdW-DF2; 600 to 650 °C in r²SCAN+rVV10; 525 to 650 °C in optB88-vdW; 400 to 575 °C in RPBE. That rate is an upper bound, and the pressure can be several powers of ten off, so any etching, onset or end of growth there is unsure. At 150 °C in optB88-vdW the cycles don't settle, but swing, and their mean is given. Such swings need the model's uniform layer, and may not be real. Up to 400 °C the film is etched as RuO4 in only some functionals (250 to 400 °C in RPBE), so that may be their error.", "rev-vdW-DF2": 275.0, "r²SCAN+rVV10": 250.0, "optB88-vdW": 250.0, "RPBE": 100.0}], "agreement": {"margin": 25.0, "all methods but RPBE": {"on_each_member's_sign": {"agree": 3, "disagree": 0}, "on_each_pair's_order": {"agree": 1, "disagree": 0, "too_close_to_tell": 2}}, "all methods": {"on_each_member's_sign": {"agree": 1, "disagree": 0, "too_close_to_tell": 2}, "on_each_pair's_order": {"agree": 1, "disagree": 0, "too_close_to_tell": 2}}, "r²SCAN+rVV10 against rev-vdW-DF2": {"on_each_member's_sign": {"agree": 3, "disagree": 0}, "on_each_pair's_order": {"agree": 1, "disagree": 0, "too_close_to_tell": 2}, "mean_difference": -25.0, "mean_absolute_difference_as_percent_of_the_mean_size": 10.0, "mean_absolute_difference_in_changes_between_members_as_percent_of_their_mean_size": 0.0}, "optB88-vdW against rev-vdW-DF2": {"on_each_member's_sign": {"agree": 3, "disagree": 0}, "on_each_pair's_order": {"agree": 1, "disagree": 0, "too_close_to_tell": 2}, "mean_difference": -25.0, "mean_absolute_difference_as_percent_of_the_mean_size": 10.0, "mean_absolute_difference_in_changes_between_members_as_percent_of_their_mean_size": 0.0}, "RPBE against rev-vdW-DF2": {"on_each_member's_sign": {"agree": 1, "disagree": 0, "too_close_to_tell": 2}, "on_each_pair's_order": {"agree": 1, "disagree": 0, "too_close_to_tell": 2}, "mean_difference": -217.0, "mean_absolute_difference_as_percent_of_the_mean_size": 86.7, "mean_absolute_difference_in_changes_between_members_as_percent_of_their_mean_size": 150.0}}}]}